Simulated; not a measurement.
{"formula": "Fr2RbSbBr6", "space_group": "Fm-3m", "property": "band gap", "method": {"name": "HSE06, without phonons or spin–orbit coupling, but for the values that name the coupling", "program": "dft", "known_error": "In our tests on 31 oxides and halides of Zn, Cd, Ga, In, Ge, Sn or Sb, HSE06's gap was nearly always narrower than the measured one, by 0.55 eV on average."}, "notes": ["The change that spin–orbit coupling makes to the gap is from HSE06 made self-consistent with it.", "The remaining notes are on the crystal's structure and ground state.", "Nearly all the compounds of Fr from which the hull is built are copies of like elements' compounds, so a missing competing phase is likelier than usual."], "structure": {"cell": {"a": 11.899}, "sites": [["Fr", "8c", 0.25, 0.25, 0.25], ["Rb", "4a", 0, 0, 0], ["Sb", "4b", 0.5, 0.5, 0.5], ["Br", "24e", 0.2663, 0, 0]], "relaxed_in": "r²SCAN+rVV10", "starting_structure": "a guess, made by putting other elements into another crystal's structure, with its cell estimated from like compounds, by learned potentials and a fit to DFT's volumes"}, "values": {"band_gap_eV": 3.57, "gap_type": "direct", "valence_top_at": "L", "conduction_bottom_at": "L", "least_direct_gap_eV": 3.57, "band_gap_with_spin_orbit_eV": 3.43, "least_direct_gap_with_spin_orbit_eV": 3.43}, "ground_state": {"method": "r²SCAN+rVV10", "program": "dft", "energy_above_hull_meV_per_atom": 55, "band_gap_eV": 3.12, "band_gap_with_spin_orbit_eV": 2.98, "magnetic_order": "none"}, "run_times": {"this_property": ["HSE06 single point with band energies (10 atoms, 16 k-points, bands at 2 k-points): 13 s on 16 vCPUs (Intel Xeon).", "HSE06 single point (10 atoms, 2×2×2 k-mesh): 7 s on 16 vCPUs (Intel Xeon).", "HSE06+SOC single point (10 atoms, 2×2×2 k-mesh): 3.5 min on 32 vCPUs (Intel Xeon).", "Together these used 2.0 vCPU-hours."]}}